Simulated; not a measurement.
{"series": "The slip by 1/3[1 -1 0 0] on (0 0 0 1), in the glide set in hexagonal-diamond crystals", "what_changes": "the crystal", "about": "These values are gathered from the members' own records, and the series may have further members that aren't given here. A pair of members is compared in the methods that have both. The methods disagree on it if two put it in opposite orders, each by more than any stated margin, and it's otherwise too close to tell if one is within that margin. Signs are counted likewise. A percentage is null where the mean size is within the margin. Agreement between methods doesn't show that they're right.", "quantities": [{"quantity": "the highest energy on the straight path, in mJ/m²", "methods_and_checks": ["r²SCAN relaxed a member in the DFT code, with plane waves and PAW, and any other functional is a single point on that structure, scaled to its own volume but for HSE06 and TASK. The energy of slip hasn't been checked against measurements."], "members": [{"member": "Si", "r2SCAN": 1886.0, "HSE06": 1973.0, "PBEsol": 1741.0, "LDA": 1764.0}, {"member": "Ge", "r2SCAN": 1610.0, "HSE06": 1690.0, "PBEsol": 1439.0, "LDA": 1497.0}], "agreement": {"margin": 5.0, "all methods": {"on_each_member's_sign": {"agree": 2, "disagree": 0}, "on_each_pair's_order": {"agree": 1, "disagree": 0}}, "HSE06 against r2SCAN": {"on_each_member's_sign": {"agree": 2, "disagree": 0}, "on_each_pair's_order": {"agree": 1, "disagree": 0}, "mean_difference": 83.5, "mean_absolute_difference_as_percent_of_the_mean_size": 4.8, "mean_absolute_difference_in_changes_between_members_as_percent_of_their_mean_size": 2.5}, "PBEsol against r2SCAN": {"on_each_member's_sign": {"agree": 2, "disagree": 0}, "on_each_pair's_order": {"agree": 1, "disagree": 0}, "mean_difference": -158.0, "mean_absolute_difference_as_percent_of_the_mean_size": 9.0, "mean_absolute_difference_in_changes_between_members_as_percent_of_their_mean_size": 9.4}, "LDA against r2SCAN": {"on_each_member's_sign": {"agree": 2, "disagree": 0}, "on_each_pair's_order": {"agree": 1, "disagree": 0}, "mean_difference": -118.0, "mean_absolute_difference_as_percent_of_the_mean_size": 6.7, "mean_absolute_difference_in_changes_between_members_as_percent_of_their_mean_size": 3.3}}}]}